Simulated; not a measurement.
{"series": "Ordered monolayers: R–NH₂ → RNH₂*; bare Au(111); 3.92 molecules per nm²", "what_changes": "the tail", "about": "These values are gathered from the members' own records, and the series may have further members that aren't given here. A pair of members is compared in the methods that have both. The methods disagree on it if two put it in opposite orders, each by more than any stated margin, and it's otherwise too close to tell if one is within that margin. Signs are counted likewise. A percentage is null where the mean size is within the margin. Agreement between methods doesn't show that they're right.", "quantities": [{"quantity": "the energy of the equation, per molecule, in eV", "members": [{"member": "R = butyl", "note": "Not every molecule has a bond to the face, going by distances.", "rev-vdW-DF2": -0.92, "r²SCAN+rVV10": -1.0, "optB88-vdW": -1.05, "BEEF-vdW": -0.56}, {"member": "R = phenyl", "note": "Not every molecule has a bond to the face, going by distances.", "rev-vdW-DF2": -0.91, "r²SCAN+rVV10": -1.02, "optB88-vdW": -1.07, "BEEF-vdW": -0.55}, {"member": "R = octyl", "note": "Not every molecule has a bond to the face, going by distances.", "rev-vdW-DF2": -1.18, "r²SCAN+rVV10": -1.29, "optB88-vdW": -1.46, "BEEF-vdW": -0.64}, {"member": "R = dodecyl", "rev-vdW-DF2": -1.47, "r²SCAN+rVV10": -1.6, "optB88-vdW": -1.89, "BEEF-vdW": -0.85}, {"member": "R = octadecyl", "note": "Not every molecule has a bond to the face, going by distances.", "rev-vdW-DF2": -2.01, "r²SCAN+rVV10": -2.13, "optB88-vdW": -2.64, "BEEF-vdW": -1.38}], "agreement": {"margin": 0.1, "r²SCAN+rVV10 against rev-vdW-DF2": {"on_each_member's_sign": {"agree": 5, "disagree": 0}, "on_each_pair's_order": {"agree": 9, "disagree": 0, "too_close_to_tell": 1}, "mean_difference": -0.11, "mean_absolute_difference_as_percent_of_the_mean_size": 8.5, "mean_absolute_difference_in_changes_between_members_as_percent_of_their_mean_size": 4.0}, "optB88-vdW against rev-vdW-DF2": {"on_each_member's_sign": {"agree": 5, "disagree": 0}, "on_each_pair's_order": {"agree": 9, "disagree": 0, "too_close_to_tell": 1}, "mean_difference": -0.324, "mean_absolute_difference_as_percent_of_the_mean_size": 25.0, "mean_absolute_difference_in_changes_between_members_as_percent_of_their_mean_size": 45.8}, "BEEF-vdW against rev-vdW-DF2": {"on_each_member's_sign": {"agree": 5, "disagree": 0}, "on_each_pair's_order": {"agree": 7, "disagree": 0, "too_close_to_tell": 3}, "mean_difference": 0.502, "mean_absolute_difference_as_percent_of_the_mean_size": 38.7, "mean_absolute_difference_in_changes_between_members_as_percent_of_their_mean_size": 29.1}}}, {"quantity": "the change of work function, in eV"}]}